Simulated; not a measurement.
{"property": "segregation of a dopant, solute or vacancy to a planar fault", "host": "WSi2", "host_structure": "C11b", "fault": "stacking fault on (1 1 0), with a shift of 1/4[1 -1 1]", "guest": "Zr on a site of W", "series": ["Guests on sites of W at the stacking fault on (1 1 0), with a shift of 1/4[1 -1 1] in C11b WSi2"], "definition": "A segregation energy is that of the cell with the guest at a site, less that with it at the reference, 12.5 Å from the fault's middle. A negative one means that the fault binds the guest.", "method": "r²SCAN, with plane waves and PAW, in a fixed periodic cell of 132 sites, in which the faults lie 25 Å apart and the guest 9.0 Å from its images. The learned potential PET-MAD, which knows no charge, relaxed 15 starts, with the guest or its neighbours pushed off each site. r²SCAN relaxed every atom, from each ideal site, keeping each start's symmetry. The plane waves faded out smoothly about a cutoff of 330 eV, with Gaussian smearing of 0.2 eV, and energies are taken to zero width. It was relaxed on 3×3×1 k-points, and its energy is on 8×8×2. The DFT code's search for lower electronic states ran on each final structure, on the coarser mesh, and included magnetic ones. PBEsol and RPBE repeated the main sites as single points on r²SCAN's structures, at 330 and 330 eV. The structures were scaled by 0.999 for PBEsol and 1.011 for RPBE, which brings the pure host to that functional's own volume. There is no spin–orbit coupling, and no vibration or temperature. Neighbours are listed out to 3.15 Å, or to 1.22 times the nearest one's distance if that is more.", "known_errors": "These segregation energies haven't been checked against measurements. Wider or longer cells, or denser k-meshes, moved the energies of ten substitutional solutes in nonmagnetic elemental metals by 0.005 eV (5%) on average, and at most by 0.02. Larger cells weren't tried in compounds. A search with three times the starts and no symmetry changed one of 13 cases drawn at random, none of them an interstitial, by over 0.01 eV. That was Ni in TiN, by 0.06, which can leave its site in several directions. A metal's expansion is an estimate, corrected by the finer mesh's stress and a guessed stiffness, and can differ by 0.05 Å from its relaxed structure's.", "segregation_energy_on_the_site_nearest_the_fault's_middle_eV": {"r2SCAN": -0.265, "PBEsol": -0.229, "RPBE": -0.222}, "agreement": "The methods agree on the sign. They span 0.043, or 18% of their mean size.", "lowest_site_near_the_fault": {"height_ang": -3.37, "segregation_energy_eV": {"r2SCAN": -0.303, "PBEsol": -0.28, "RPBE": -0.275}}, "sites": [{"height_ang": -1.12, "segregation_energy_eV": {"r2SCAN": -0.265, "PBEsol": -0.229, "RPBE": -0.222}, "r2SCAN": {"without_the_guest": {"neighbours_ang": "4 Si at 2.591, 2 Si at 2.602, 2 Si at 2.608, 2 Si at 2.636", "bader_charge_e": 0.06}, "neighbours_ang": "3 Si at 2.614, 1 Si at 2.617, 2 Si at 2.627, 2 Si at 2.657, 2 Si at 2.686, 2 W at 3.174", "move_off_the_site_ang": 0.03, "bader_charge_e": 1.18, "segregation_on_the_coarser_mesh_eV": -0.309}}, {"height_ang": -3.37, "segregation_energy_eV": {"r2SCAN": -0.303, "PBEsol": -0.28, "RPBE": -0.275}, "r2SCAN": {"without_the_guest": {"neighbours_ang": "8 Si at 2.611, 2 Si at 2.616", "bader_charge_e": 0.1}, "neighbours_ang": "4 Si at 2.629, 2 Si at 2.640, 2 Si at 2.648, 2 Si at 2.670", "move_off_the_site_ang": 0.03, "bader_charge_e": 1.16, "segregation_on_the_coarser_mesh_eV": -0.329}}, {"height_ang": -5.64, "segregation_energy_eV": {"r2SCAN": -0.069}, "r2SCAN": {"without_the_guest": {"neighbours_ang": "2 Si at 2.604, 4 Si at 2.609, 4 Si at 2.617", "bader_charge_e": 0.08}, "neighbours_ang": "2 Si at 2.626, 6 Si at 2.642, 2 Si at 2.652", "move_off_the_site_ang": 0.0, "bader_charge_e": 1.15, "segregation_on_the_coarser_mesh_eV": -0.08}}, {"height_ang": -10.19, "segregation_energy_eV": {"r2SCAN": 0.001}, "r2SCAN": {"without_the_guest": {"neighbours_ang": "8 Si at 2.611, 2 Si at 2.613", "bader_charge_e": 0.08}, "neighbours_ang": "2 Si at 2.624, 4 Si at 2.643, 4 Si at 2.648", "move_off_the_site_ang": 0.0, "bader_charge_e": 1.15, "segregation_on_the_coarser_mesh_eV": 0.001}}, {"height_ang": 12.46, "role": "the reference", "stands_at_eV": 0.0, "r2SCAN": {"without_the_guest": {"neighbours_ang": "10 Si at 2.611", "bader_charge_e": 0.08}, "neighbours_ang": "2 Si at 2.624, 4 Si at 2.642, 4 Si at 2.649", "move_off_the_site_ang": 0.0, "bader_charge_e": 1.15}}], "relaxation_volume_at_the_reference_from_the_cell's_pressure_r2SCAN_ang3": 7.8, "clean_fault_r2SCAN": {"energy_mJ_per_m2": 518, "expansion_along_the_normal_ang": -0.06, "volume_for_each_site_ang3": 13.38}, "perfect_crystal_r2SCAN": {"space_group": "I4/mmm (139)", "unstrained_cell_to_which_the_indices_refer": {"a_ang": 3.211, "b_ang": 3.211, "c_ang": 7.804, "alpha": 90.0, "beta": 90.0, "gamma": 90.0}, "bulk_modulus_at_fixed_shape_and_sites_GPa": 237}, "structures_r2SCAN": {"about": "The atoms are those nearest the guest, in Å from it, with z along the fault's normal.", "cell_ang": [[9.029, 0.0, 0.0], [4.46, 7.85, 0.0], [-2.257, 0.0, 24.918]], "at_a_height_of_-1.12_ang": ["Zr 0.000 0.000 0.000", "Si -0.036 1.365 2.227", "Si 0.039 -1.365 2.228", "Si -2.246 -1.340 -0.028", "Si 2.248 1.339 -0.029", "Si 0.002 2.627 -0.014", "Si 0.000 -2.627 -0.014", "Si -1.127 -0.658 -2.314", "Si 1.128 0.657 -2.314", "Si -2.322 1.348 -0.025", "Si 2.323 -1.348 -0.024", "W -2.270 0.005 2.217", "W 2.272 -0.005 2.217", "W -1.148 1.960 -2.297", "W 1.148 -1.962 -2.298", "Si 2.261 2.603 2.208", "Si -2.260 -2.603 2.208", "Si -2.267 2.617 2.213", "Si 2.269 -2.617 2.213", "Si 1.120 3.272 -2.293", "Si -1.118 -3.273 -2.293", "Si -3.405 0.646 -2.297", "Si 3.406 -0.648 -2.297", "W 2.231 3.925 -0.027", "W 4.515 0.000 -0.033", "W 3.385 1.972 -2.311", "W -3.384 -1.974 -2.311", "W 0.001 -0.001 -4.578", "Si -1.150 0.652 4.468", "Si 1.152 -0.651 4.468"], "at_the_reference": ["Zr 0.000 0.000 0.000", "Si -2.268 -1.320 0.000", "Si 2.268 1.320 0.000", "Si -0.030 2.642 0.000", "Si -2.282 1.331 0.000", "Si 2.282 -1.331 0.000", "Si 0.030 -2.642 0.000", "Si -1.124 -0.655 2.307", "Si -1.124 -0.654 -2.307", "Si 1.124 0.654 2.307", "Si 1.124 0.655 -2.307", "W -1.150 1.976 2.302", "W 1.150 -1.976 -2.302", "W -1.150 1.976 -2.302", "W 1.150 -1.976 2.302", "Si 1.117 3.277 2.276", "Si -1.117 -3.277 -2.276", "Si -3.401 0.648 2.276", "Si -3.401 0.648 -2.276", "Si 1.117 3.278 -2.276", "Si -1.117 -3.278 2.276", "Si 3.401 -0.648 2.276", "Si 3.401 -0.648 -2.276", "W 2.230 3.925 0.000", "W 4.514 0.000 0.000", "W -3.382 -1.968 2.297", "W -3.382 -1.968 -2.297", "W 3.382 1.968 2.297", "W 3.382 1.968 -2.297", "W -2.284 3.925 0.000"]}, "run_times": ["r²SCAN relaxation of the perfect crystal, in the DFT code (3 atoms): 45 s on 8 vCPUs (AMD EPYC).", "a search of a boundary's structures on the learned potential PET-MAD (33 atoms): 40 s on 16 vCPUs (Intel Xeon).", "r²SCAN relaxation of a fault, with single points of it and of the perfect crystal, in the DFT code (33 atoms): 418 s on 16 vCPUs (AMD EPYC).", "a search of a guest's sites and forms on the learned potential PET-MAD (132 atoms): 44 s on 16 vCPUs (AMD EPYC).", "r²SCAN runs of the wide cell without a guest, in the DFT code, 2 runs (132 atoms): 93 to 252 s each on 16 vCPUs (AMD EPYC).", "r²SCAN relaxation and single point of a guest at one site, in the DFT code, 5 runs (132 atoms): 439 to 900 s each on 16 vCPUs (AMD EPYC, Intel Xeon, Intel Xeon 6975P-C).", "PBEsol search for the perfect crystal's volume, in the DFT code (3 atoms): 11 s on 8 vCPUs (AMD EPYC).", "PBEsol single points on r²SCAN's structures, in the DFT code, 3 runs (132 atoms): 280 to 746 s each on 16 vCPUs (Intel Xeon, Intel Xeon Platinum 8488C).", "RPBE search for the perfect crystal's volume, in the DFT code (3 atoms): 21 s on 8 vCPUs (AMD EPYC).", "RPBE single points on r²SCAN's structures, in the DFT code, 3 runs (132 atoms): 319 to 575 s each on 16 vCPUs (Intel Xeon 6975P-C)."]}